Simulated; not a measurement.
{"formula": "Pt2O2F3", "space_group": "C2/c", "property": "magnetic ground state among collinear orders", "method": {"name": "r²SCAN", "program": "dft", "known_error": "On oxides and halides that come out as metals without a U in our tests, it told rightly whether a magnet has a net moment or is an antiferromagnet in 25 of 44, and gave moments to 32 of 38 that have no magnetic order. Its competing phases and elements may have used one too. Put on one zero, their energies agreed within 0.13 meV per atom in nine of ten, but about one magnetic run in fifty ended in another state."}, "notes": ["The moments are spins alone, and a site's is that within a sphere whose radius is about 0.4 of its atom's shortest bond.", "A label such as F2 counts that element's sites, in the structure's order.", "The values with spin–orbit coupling rest on a further run, with no atom moved and the spins started along c. All the others leave it out.", "Without a U, r²SCAN can turn an insulating oxide or halide with moments into a metal.", "r²SCAN can give a metal moments that are too large, or that the real one lacks, and can choose the wrong order."], "caution": "Some of these results are doubtful; see the notes after them.", "structure": {"cell": {"a": 12.85, "b": 4.646, "c": 5.589, "beta": 98.97}, "sites": [["Pt", "8f", 0.1501, 0.2398, 0.294], ["O", "8f", 0.2005, 0.1054, 0.6356], ["F", "4e", 0, 0.0679, 0.25], ["F", "8f", 0.0964, 0.4098, 0.9568]], "relaxed_in": "r²SCAN", "starting_structure": "a guess, made by putting other elements into another crystal's structure, and relaxing or resizing it with learned potentials"}, "values": {"magnetic_order": "antiferromagnetic", "kind_of_order_is_decided_in_this_method": true, "net_moment_μB_per_formula_unit": 0.0, "site_moments_μB": {"Pt": [0.25, -0.25], "F2": [0.03, -0.03]}, "with_spin_orbit": {"sizes_of_spin_moments_μB": {"Pt": 0.23}}, "without_it_on_the_same_k_points": {"sizes_of_spin_moments_μB": {"Pt": 0.25}}, "list_of_orders": [{"order": "the ground state's order (spins opposed in all of the Pt–Pt pairs at 3.81 Å)", "energy_meV_per_magnetic_atom": -7.2}, {"order": "parallel spins", "energy_meV_per_magnetic_atom": 0}, {"order": "no moments", "energy_meV_per_magnetic_atom": 1.4}]}, "ground_state": {"method": "r²SCAN", "program": "dft", "energy_above_hull_meV_per_atom": 27}, "notes_on_the_results": {"notes": ["By their coarse meshes of k-points, the list's energies can be several meV off.", "Spins are parallel out to 3.69 Å, and opposed in all of the Pt–Pt pairs at 3.81 Å and in none at 4.48 Å. The spins form (100) layers 2.5 to 3.8 Å apart, two up and two down.", "This is the lowest state found from ten collinear starts. The list's distances and energies, per Pt, are from rougher runs with fewer k-points, on the structure relaxed from parallel spins. With the two compared states relaxed and with the full k-points, this state lies 9.0 meV per Pt below parallel spins."]}}